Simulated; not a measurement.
{"film": "amorphous In–Zn oxide (In:Zn = 1:3)", "defect": "one added Cl", "series": "Added Cl atoms in amorphous In–Zn oxide (In:Zn = 1:3), from site to site", "method": "Plane-wave PAW DFT in our DFT code, at the one k-point (¼, ¼, ¼) and at the film's own fixed lattice. r²SCAN found the structures, with the middle of a smooth cutoff at 330 eV in the searches and then at 540 eV. HSE06, DD-PBE0 and HISS are single points at those structures, at 510 eV. DD-PBE0 has 1/ε∞ = 0.252 of exact exchange, by the film's calculated ε∞, and HISS is a double range-separated hybrid. An even number of electrons was relaxed without spin, and then tested for a lower magnetic state in r²SCAN, but not in the hybrids. \"HSE06, relaxed\" is no single point, but has each structure converged again in HSE06. At each charge DFT relaxed starting structures about the site. Where a first round of those gave a form of the wanted sort, with an even number of electrons, a learned potential proposed more. The lowest form of that sort was taken, which needn't be the lowest in the cell. Where hops were searched, it then settled, step by step, into any lower minimum that it reaches with its charge kept, either over less than 0.2 eV or, if that minimum is no hop away, by a way no higher than its lowest hop. The film wasn't annealed about it. Only the ion Cl⁻ was searched, between the film's atoms or in the place of an O that it pushes out. The first starts lay within about 3.5 Å of the chosen O, and were followed wherever they relaxed to. A hop moves the defect by over 1.5 Å, or changes which anions are bonded to each other. It keeps its charge all the way, and in r²SCAN has a barrier back of at least 0.15 eV. Ways on which the charge leaves for a band weren't aimed at, and don't count. A move of under 2.5 Å counts only if the ion both loses a metal and gains one. Changing places with an O was hardly searched. A hop may only cross the void that it's in, and leaving that can take several times as much, so the lowest doesn't show how mobile it is. A hop's barrier is r²SCAN's highest saddle over the start, with no zero-point energy or correction for images. Where it has several, those within 0.1 eV of that one were tested too, and some lower ones, as where its prefactor is large. Its rate adds the waiting time over any of them that lengthens the wait by a quarter or more in some method. An untested one may still be the slowest. A rate is along that one way, and counts no time in any minimum but the start. A hop's end may fall further. A single hop may be undone, so these aren't the activation energies of diffusion. Climbing-image nudged elastic bands (NEBs) ran towards the likeliest neighbouring minima. A saddle was sought at each hump, and any that converged was relaxed down both sides, until saddles, or NEBs with no hump, joined the two ends, or a few rounds had run. The lowest hops found are given, with each sort of end in turn. Rates are from harmonic transition-state theory with quantum modes and no thermal expansion, times Skodje and Truhlar's tunnelling factor for a parabolic barrier. A prefactor is one saddle's rate divided by exp(−barrier/kT), so it includes the zero-point energy, which the barrier leaves out. Every method's rate has r²SCAN's prefactor, in which any other mode within 15 cm⁻¹ of zero counts as 15. The modes are the whole cell's, at the lower cutoff. Structures and charges are r²SCAN's. A way that was still unjoined after a few rounds of NEBs was dropped, unless those put it under every joined hop, in which case more were run. In, Ga and Zn count as bonded to O, F or N within 2.65, 2.35 and 2.5 Å, and to Cl within 0.35 more. Two anions are bonded within 2.1 Å, or 2.3 with Cl. A metal's count of O leaves out an added O₂. Its bond to O is broken or made if it passes that length by 0.15 Å on both sides.", "film's_making": "The film is modelled by 7 cubic, periodic and stoichiometric cells of 153 atoms, with no surface and no hydrogen of their own. A learned potential cooled each from a melt, at 30 K/ps from 1,900 to 700 K, at no pressure. Most compositions were cooled more slowly, but those like this one then tend to crystallise. 3 more of this film's cells were dropped for beginning to crystallise. r²SCAN relaxed the cells to zero pressure, though a cube keeps a shear stress of about 1 GPa, and aged them: it put a vacancy (neutral, and +2) or a proton at each O, or a hydride beside each metal atom, relaxed, undid that and relaxed again, and kept any form that was over 0.04 eV lower with no O–O or metal–metal bond. A wider search can still find lower ones. A sputtered or ALD film isn't made so, and its structure may differ.", "known_errors": "At 14 sites of seven such defects in two compositions, r²SCAN's search was repeated with about twice the starts and paths. Two, of F and Cl in an O's place, found lower starts and hadn't ended. Of the others' 14 lowest barriers, eight stayed within 0.05 eV, and six fell, by 3 to 23%, so a lower hop is often missed. Converged again in cells four times as large, in r²SCAN at the lower cutoff, 13 barriers moved by 0.06 eV (root mean square; 4% of their mean), and one of them by about 20%. Another, which moves 26 atoms, didn't converge there. At the same structures, 94 r²SCAN barriers, none of them O₂'s, differed in VASP by 0.05 eV (root mean square; 4% of their mean), and the oxide ion's by 9%. Against the RPA at the same structures, 131 barriers of F, Cl, N₂ and the oxide ion differed by 8% in r²SCAN, 4% in HSE06, 5% in DD-PBE0 and 14% in HISS (root mean squares, over their mean of 1.3 eV). These defects' prefactors weren't tested, and nor was the harmonic approximation.", "lab_check": "We know of no measured barrier or rate that is surely this defect's, so these values are unchecked.", "cell": {"atoms": "In18 Zn54 O81", "side_Å": 12.42, "film's_density_g/cm³": 6.03}, "site": "cell 7, site 131, an O that was chosen at random, apart from its cell's others", "charges": [{"charge": "−1", "start": {"it_is": "a chloride ion", "its_anions": [{"atom": "Cl", "its_metals_(and_how_many_O_each_has)": "Zn at 2.51 Å (4 O), Zn at 2.53 Å (4 O), In at 2.71 Å (5 O), Zn at 2.75 Å (4 O)", "Bader_charge_e": -0.68}]}, "search": "21 relaxations at neighbouring places, 34 NEBs and 16 saddles, some of which may be the same", "hops": [{"hop": "Cl moves to another place", "its_move_Å": 2.21, "its_metals": {"kept": "Zn2", "lost": "InZn", "gained": "InZn"}, "saddles_on_the_way": 1, "film's_change": {"furthest_move": "Cl by 2.21 Å", "move_over_0.5_Å": "1 Cl, 3 O and 2 Zn", "bonds_broken": "2 In–O and 4 Zn–O", "bonds_made": "2 In–O and 1 Zn–O"}, "saddle": {"its_unstable_mode_moves_most": "Cl", "its_anions": [{"atom": "Cl", "its_metals_(and_how_many_O_each_has)": "Zn at 2.34 Å (3 O), Zn at 2.52 Å (4 O), Zn at 2.78 Å (4 O), In at 2.93 Å (4 O)", "Bader_charge_e": -0.7}], "atoms_within_3.5_Å_of_the_moving_Cl_xyz": "Cl 0.00 0.00 0.00; Zn -1.22 0.35 1.97; Zn 1.50 1.02 -1.76; Zn -1.93 -2.01 -0.13; O -1.26 -1.61 -1.91; O 0.55 0.64 2.78; O 1.42 2.50 -0.41; In 1.07 2.24 1.57; O -2.40 -1.08 1.58; Zn 0.60 -2.24 -2.19; O 3.09 0.20 -0.85; O 1.03 -0.44 -3.05; Zn -0.94 -0.12 -3.13; Zn -1.52 2.75 -0.96; O -1.53 1.64 -2.59; O 1.65 -2.95 -0.68", "imaginary_wavenumber_cm⁻¹": 66}, "end": {"it_is": "a chloride ion", "its_anions": [{"atom": "Cl", "its_metals_(and_how_many_O_each_has)": "Zn at 2.34 Å (3 O), Zn at 2.38 Å (3 O), Zn at 2.67 Å (4 O), In at 2.84 Å (4 O)", "Bader_charge_e": -0.66}]}, "end_over_the_start_eV": {"r²SCAN": 1.23, "HSE06": 1.24, "DD-PBE0": 1.25, "HISS": 1.24, "HSE06, relaxed": 1.24}, "barrier_eV": {"r²SCAN": 1.51, "HSE06": 1.56, "DD-PBE0": 1.56, "HISS": 1.59, "HSE06, relaxed": 1.55}, "barrier's_range_across_methods": {"eV": 0.08, "percent_of_their_mean": 5}, "zero-point_change_eV": 0.01, "rates": {"100 °C": {"prefactor_THz": 5.7, "log10_of_the_rate_per_second": {"r²SCAN": -7.6, "HSE06": -8.3, "DD-PBE0": -8.3, "HISS": -8.8, "HSE06, relaxed": -8.2}, "range_in_decades": 1.1}, "250 °C": {"prefactor_THz": 6.4, "log10_of_the_rate_per_second": {"r²SCAN": -1.7, "HSE06": -2.2, "DD-PBE0": -2.2, "HISS": -2.5, "HSE06, relaxed": -2.1}, "range_in_decades": 0.8}, "400 °C": {"prefactor_THz": 6.7, "log10_of_the_rate_per_second": {"r²SCAN": 1.5, "HSE06": 1.2, "DD-PBE0": 1.1, "HISS": 0.9, "HSE06, relaxed": 1.2}, "range_in_decades": 0.6}}}, {"hop": "Cl moves to another place", "its_move_Å": 3.95, "its_metals": {"kept": "Zn", "lost": "InZn2", "gained": "Zn2"}, "saddles_on_the_way": 2, "film's_change": {"furthest_move": "Cl by 3.95 Å", "move_over_0.5_Å": "1 Cl, 5 O and 1 Zn", "bonds_broken": "3 In–O and 4 Zn–O", "bonds_made": "4 Zn–O"}, "saddle": {"its_unstable_mode_moves_most": "Cl", "its_anions": [{"atom": "Cl", "its_metals_(and_how_many_O_each_has)": "Zn at 2.26 Å (3 O), Zn at 2.31 Å (3 O)", "Bader_charge_e": -0.66}], "atoms_within_3.5_Å_of_the_moving_Cl_xyz": "Cl 0.00 0.00 0.00; Zn -0.35 0.45 2.18; Zn -0.88 -2.11 -0.33; O -0.27 -1.71 -2.11; O 1.44 2.37 -0.31; Zn -0.39 2.76 -0.83; Zn 2.19 1.15 -1.65; O -1.71 -0.86 2.34; O 1.49 0.70 2.74; O -0.55 1.68 -2.67; Zn -0.06 -0.10 -3.23; O -1.08 2.26 2.27; O -0.11 -3.28 0.98; In 1.88 2.44 1.65", "imaginary_wavenumber_cm⁻¹": 51}, "end": {"it_is": "a chloride ion", "its_anions": [{"atom": "Cl", "its_metals_(and_how_many_O_each_has)": "Zn at 2.37 Å (3 O), Zn at 2.60 Å (4 O), Zn at 2.63 Å (4 O)", "Bader_charge_e": -0.66}]}, "end_over_the_start_eV": {"r²SCAN": 0.47, "HSE06": 0.55, "DD-PBE0": 0.55, "HISS": 0.67, "HSE06, relaxed": 0.54}, "barrier_eV": {"r²SCAN": 1.64, "HSE06": 1.75, "DD-PBE0": 1.75, "HISS": 1.81, "HSE06, relaxed": 1.75}, "barrier's_range_across_methods": {"eV": 0.17, "percent_of_their_mean": 10}, "zero-point_change_eV": -0.02, "rates": {"100 °C": {"prefactor_THz": 60.0, "log10_of_the_rate_per_second": {"r²SCAN": -8.4, "HSE06": -9.9, "DD-PBE0": -9.9, "HISS": -10.7, "HSE06, relaxed": -9.8}, "range_in_decades": 2.4}, "250 °C": {"prefactor_THz": 61.0, "log10_of_the_rate_per_second": {"r²SCAN": -2.0, "HSE06": -3.1, "DD-PBE0": -3.1, "HISS": -3.7, "HSE06, relaxed": -3.0}, "range_in_decades": 1.7}, "400 °C": {"prefactor_THz": 62.0, "log10_of_the_rate_per_second": {"r²SCAN": 1.5, "HSE06": 0.7, "DD-PBE0": 0.7, "HISS": 0.2, "HSE06, relaxed": 0.7}, "range_in_decades": 1.3}}}], "barriers_of_the_other_hops_that_were_found,_in_r²SCAN_at_the_lower_cutoff_eV": [1.86, 1.99, 2.6, 2.97]}], "note_on_the_runs": "A run of rough relaxations has up to four, with the time of all and the steps of the longest.", "run_times": ["rough r²SCAN relaxations of a search, in our DFT code, 6 runs (154 atoms): 121 to 773 s each on 4 vCPUs (AMD EPYC, Intel Xeon).", "rough r²SCAN bands, with their saddles and descents, in our DFT code, 34 runs (154 atoms): 203 to 4,045 s each on 4 vCPUs (AMD EPYC, Intel Xeon).", "r²SCAN saddle search and single point, in our DFT code, 2 runs (154 atoms): 480 to 543 s each on 8 vCPUs (Intel Xeon).", "single points in HSE06, DD-PBE0, HISS, with the search for lower states, in our DFT code, 4 runs (154 atoms): 592 to 1,745 s each on 16 vCPUs (AMD EPYC, Intel Xeon).", "HSE06 saddle search and single point, in our DFT code, 2 runs (154 atoms): 965 to 1,605 s each on 16 vCPUs (AMD EPYC, Intel Xeon).", "r²SCAN relaxation and single point, in our DFT code, 2 runs (154 atoms): 179 to 422 s each on 8 vCPUs (AMD EPYC, Intel Xeon).", "HSE06 relaxation and single point, in our DFT code, 2 runs (154 atoms): 654 to 895 s each on 16 vCPUs (Intel Xeon).", "the whole cell's rough r²SCAN force constants, by finite differences, in our DFT code, 3 runs (154 atoms): 152 to 159 s each on one H100."]}